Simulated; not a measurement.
{"material": "Fm-3m Co₂MnGe(110) on P-4m2 InGaAs₂(100) [zincblende (110)]", "family": "metals on semiconductors and insulators", "design": {"substrate": "InGaAs2", "film": "Co2MnGe", "fit": 1}, "method": "One abrupt interface between two stoichiometric slabs in vacuum, at 0 K, with the film strained to the substrate. Indices are on the axes of each space group's standard setting. Each crystal was relaxed beforehand in r²SCAN+rVV10 in VASP. The learned potential PET-MAD ranked its faces and endings, and with D3 chose the arrangement, and but for magnetic metals and some other magnets set the film's thinning and inner displacements and each slab's far face, which DFT holds as they are. r²SCAN+rVV10 in our DFT code (PAW, 480 eV, dipole correction) relaxed up to 6 Å on each side of the interface, and the same atoms of each slab alone, for up to three pairs of endings. The values are those of the pair with the highest work of separation less the cost of its two cuts, which is the potential's less what the bare slabs gain in DFT. Band edges are those of the unstrained bulk crystals in HSE06, plus any spin–orbit shift from r²SCAN in VASP, lined up by the atoms' potentials in each slab's middle, and followed to the interface along any field there.", "check_against_measurements": {"summary": "The barriers were compared with published measurements on 249 pairs, whatever face was measured and with a pair's two barriers related by its measured gap, and were 0.45 eV off for electrons and 0.53 for holes (root mean square), with the largest misses on wide gaps. Their differences between two substrates under one metal beat predicting none, though for electrons only narrowly without the gaps of over 5 eV, but those between two metals on one substrate didn't: they were 0.44 eV off against 0.38, though 70% of those measured at 0.2 eV or more had the right sign. The works were compared with those of 62 pairs, mostly from liquid drops on ceramics or glass and then raised by 28% (the median by which the solid metals' calculated surface energies exceed their liquids' measured surface tensions), and were 0.76 J/m² too high on average, most of all on nitrides, SiC and diamond, and their differences were worse than predicting none (1.04 against 0.54 J/m²). The dipole is unchecked. Where two metals' barriers were calculated to differ by 0.65 eV or more, the measured difference was typically a third of that, so a ranking of metals is the calculation's, and may not hold in real contacts. The 25 electron barriers that were calculated at 0.6 eV or less, with 1.5 eV or more for holes, were 0.5 eV too low on average. About a fifth of the library was added after this comparison: most of its magnets, ordered alloys and semimetals, every crystal of over 24 atoms, and those with Pr, Nd or a noble gas. Eleven electron barriers with those metals, seven of them Cr's, were then 0.77 eV off, or 0.43 without Cr on BN, which was 2.2 eV too low. Three more were stopped unfinished.", "properties": {"electron barrier": {"bar": "missed, with an error in a change of substrate of 0.63 eV, against a bar of 0.40 and 1.31 for predicting no change", "least_change_taken_as_resolved": "0.65 eV"}, "hole barrier": {"bar": "missed, with an error in a change of substrate of 0.80 eV, against a bar of 0.40 and 1.71 for predicting no change", "least_change_taken_as_resolved": "0.8 eV"}}, "failed": {"a barrier's change between two metals on one substrate": "an error of 0.44 eV, against a bar of 0.40 and 0.38 for predicting no change", "work of separation": "an error in a change of 1.04 J/m², against a bar of 0.45 and 0.54 for predicting no change"}}, "known_limit": "Against measurements of liquid metals on crystals with a gap, this method's works of separation did worse than predicting no change. They are those of ideal, clean faces, and can be many times the measured ones, above all on diamond, SiC and nitrides.", "warnings": ["r²SCAN often makes a magnetic metal's moments too large, as it may Co₂MnGe's.", "Under this face, InGaAs₂'s ordered cell has planes with unlike shares of In and Ga, where a random alloy's are alike. So its bare levels and the values belong to this ordering and ending, and needn't be the alloy's.", "InGaAs₂ is a small ordered cell, which stands for a crystal whose mixed atoms are usually disordered. Its gap and band edges may differ from a random one's by a few tenths of an eV.", "Nothing tests how far the two crystals would react in time, or whether this interface could be grown. Other faces, endings or oxygen contents can give very different values."], "caution": "Some of these results are doubtful; see the notes after them.", "substrate": {"formula": "InGaAs2", "space_group": "P-4m2", "lattice_lengths_A": [4.129, 4.129, 5.929], "face": "(100)", "cells_in_the_ending": 1, "outer_planes_before_relaxing": "GaAs, InAs at 2.1 Å", "on_the_relaxed_bare_face": "each element's outermost atom lies at a depth of 0.0 Å for As, 0.8 Å for Ga and 2.2 Å for In", "hse06_gap_eV": 0.56, "r2scan_rvv10_gap_without_spin_orbit_coupling_eV": 0.33, "spin_orbit_coupling_included": true, "bare_ionisation_energy_eV": 5.18, "bare_electron_affinity_eV": 4.62}, "film": {"formula": "Co2MnGe", "space_group": "Fm-3m", "lattice_lengths_A": [5.669, 5.669, 5.669], "face": "(110)", "cells_in_the_ending": 1, "outer_planes_before_relaxing": "Co₂MnGe, Co₂MnGe at 2.0 Å", "on_the_relaxed_bare_face": "each element's outermost atom lies at a depth of 0.0 Å for Co, 0.0 Å for Mn and 0.1 Å for Ge", "note": "The lattice lengths are the unstrained crystal's, and the bare levels the strained film's.", "bare_work_function_eV": 4.67}, "fit": "1 cell of Co₂MnGe(110) on 1 of InGaAs₂(100), with [1-10] along [010], in 24.5 Å² and 48 atoms; the film is strained by +4.6% and +3.0% in the plane and −4.2% along its normal", "values": {"electron_barrier_eV": -0.36, "hole_barrier_eV": 0.92, "work_of_separation_J_per_m2": 2.09, "shortest_distance_across_A": 2.3, "interface_dipole_eV": 0.41}, "standard_errors": {"work_of_separation_J_per_m2": 0.02, "electron_barrier_eV": 0.36, "hole_barrier_eV": 0.36, "interface_dipole_eV": 0.37, "shortest_distance_across_A": 0.01}, "definitions": {"electron_barrier_eV": "The substrate's conduction edge less the Fermi level.", "hole_barrier_eV": "The Fermi level less the substrate's valence edge.", "work_of_separation_J_per_m2": "The energy to part the interface into two relaxed slabs, with the film still strained.", "shortest_distance_across_A": "The shortest distance between an atom of the substrate and one of the film.", "interface_dipole_eV": "How far joining raises the film's levels against the substrate's, from where a common vacuum level puts them.", "standard_errors": "Rough allowances for tied endings, a field in a slab, charge in r²SCAN's bands or a semimetal's gap on the k-mesh. They aren't statistical, and leave out the method's own error."}, "search": ["the learned potential PET-MAD, with D3's dispersion, relaxed 32 placings of 2 pairs of endings, and has a work of separation of 2.21 J/m² for this one", "InGaAs₂ ends, before relaxing and in one cell of its face, in GaAs, InAs at 2.1 Å", "Co₂MnGe ends, before relaxing and in one cell of its face, in Co₂MnGe, Co₂MnGe at 2.0 Å", "InGaAs₂'s indices are on its ordered cell's axes, and its (100) is the (110) face of its parent zincblende", "the potential has no spin, and was given Ni in place of Co and Cr in place of Mn", "in the search, magnetic Co₂MnGe kept its bulk's structure throughout"], "other_endings": ["in the same DFT with InGaAs₂ ending in InAs, GaAs at 2.1 Å, which ranks 0.04 J/m² behind: electron barrier −0.35 eV, hole barrier 0.91 eV, dipole +0.62 eV and work of separation 2.04 J/m², with a bare ionisation energy of 4.96 eV for InGaAs₂ and Co–As nearest across (its joined cell's furthest atom, of As, moved 0.41 Å; less sure, for charge in r²SCAN's own bands and a negative barrier)", "another pair of endings ties with the first, in this ranking or in the potential's alone, so its values could have come first"], "bonding": "shortest distance across 2.30 Å (Co–As, the film's atom first); contacts within 1.17 times their covalent radii and 0.7 Å of both atoms' shortest: Co–As 8.2 per nm² at 2.30–2.39 Å, Ge–Ga 4.1 per nm² at 2.54 Å, Mn–Ga 4.1 per nm² at 2.56 Å, Mn–As 8.2 per nm² at 2.70–2.74 Å, Co–Ga 8.2 per nm² at 2.75–2.82 Å", "magnetism": ["bulk Co₂MnGe is ferromagnetic, with 1.0 µB on Co and 3.2 µB on Mn and 5.0 µB for each formula unit, which came lowest from 10 collinear starts in VASP's r²SCAN before it was relaxed, by 159 meV for each magnetic atom; longer and non-collinear orders weren't tried, and the real crystal's may differ", "in our DFT code's spheres, which differ from VASP's, its magnetic atoms nearest the interface have 0.9 to 1.4 µB on Co and 3.5 µB on Mn, against 1.5 µB on Co and 3.7 µB on Mn at the bare face; inside the slab they have 1.0 to 1.1 µB on Co and 3.2 µB on Mn", "with spins started as in the bulk, the joined cell has 33.3 µB, and its parts 34.2"], "moments_of_the_structures_atoms_bohr_magnetons": [0.0, 0.0, 0.0, 0.0, 0.0, 0.0, 0.0, 0.0, 0.0, 0.0, 0.0, 0.0, 0.0, 0.0, 0.0, 0.0, 0.0, 0.0, 0.0, -0.0, 0.0, 0.01, -0.01, -0.0, 1.53, 1.54, 3.63, -0.06, 1.1, 1.11, 3.2, -0.04, 1.05, 1.06, 3.22, -0.05, 1.08, 1.04, 3.19, -0.05, 1.15, 1.2, 3.21, -0.05, 1.4, 0.91, 3.49, -0.02], "structure": {"cell_A": [[4.129, 0.0, 0.0], [0.0, 5.929, 0.0], [0.0, 0.0, 48.0]], "symbols": "In As Ga As In As Ga As In As Ga As In As Ga As In As Ga As In As Ga As Co Co Mn Ge Co Co Mn Ge Co Co Mn Ge Co Co Mn Ge Co Co Mn Ge Co Co Mn Ge", "substrate_atoms": 24, "positions_from_the_learned_potential_A": [[4.12, 5.51, 7.41], [2.06, 4.1, 6.77], [2.07, 2.98, 8.97], [0.0, 1.6, 9.02], [0.0, 5.92, 11.11], [2.06, 4.31, 11.08], [2.06, 2.96, 13.16], [0.0, 1.6, 13.16], [0.0, 0.0, 15.22], [2.06, 4.33, 15.22], [2.06, 2.96, 17.29], [0.0, 1.6, 17.29], [0.0, 0.0, 19.35], [2.06, 4.33, 19.35], [2.06, 2.96, 21.41], [0.0, 1.6, 21.41], [0.0, 0.0, 23.48], [2.06, 4.33, 23.48], [2.06, 2.95, 25.5], [4.13, 1.6, 25.57], [4.12, 0.01, 27.63], [2.05, 4.34, 27.57], [2.12, 3.1, 29.62], [4.12, 1.52, 29.82], [1.76, 0.17, 41.23], [1.76, 3.14, 41.23], [3.82, 4.62, 41.23], [3.82, 1.65, 41.23], [3.82, 3.14, 39.31], [3.82, 0.17, 39.31], [1.76, 1.65, 39.31], [1.76, 4.62, 39.31], [1.76, 0.17, 37.39], [1.76, 3.14, 37.39], [3.82, 4.62, 37.39], [3.82, 1.65, 37.39], [3.82, 3.14, 35.47], [3.82, 0.17, 35.47], [1.76, 1.65, 35.47], [1.76, 4.62, 35.47], [1.76, 0.17, 33.55], [1.76, 3.14, 33.55], [3.82, 4.62, 33.55], [3.82, 1.65, 33.55], [3.82, 3.14, 31.63], [3.82, 0.17, 31.63], [1.76, 1.65, 31.63], [1.76, 4.62, 31.63]], "relaxed_positions_A": [[4.12, 5.51, 7.41], [2.06, 4.1, 6.77], [2.07, 2.98, 8.97], [0.0, 1.6, 9.02], [0.0, 5.92, 11.11], [2.06, 4.31, 11.08], [2.06, 2.96, 13.16], [0.0, 1.6, 13.16], [0.0, 0.0, 15.22], [2.06, 4.33, 15.22], [2.06, 2.96, 17.29], [0.0, 1.6, 17.29], [0.0, 0.0, 19.35], [2.06, 4.33, 19.35], [2.06, 2.96, 21.41], [0.0, 1.6, 21.41], [0.0, 0.0, 23.48], [2.06, 4.33, 23.48], [2.05, 2.95, 25.53], [4.12, 1.59, 25.56], [4.11, -0.02, 27.61], [2.05, 4.3, 27.59], [2.05, 3.08, 29.7], [4.1, 1.33, 29.87], [2.01, 0.01, 41.38], [2.01, 2.97, 41.38], [4.07, 4.45, 41.38], [4.07, 1.49, 41.38], [4.07, 2.97, 39.46], [4.07, 0.01, 39.46], [2.01, 1.49, 39.46], [2.01, 4.45, 39.46], [2.01, 0.01, 37.54], [2.01, 2.97, 37.54], [4.07, 4.45, 37.54], [4.07, 1.49, 37.54], [4.07, 2.95, 35.59], [4.07, 0.01, 35.58], [2.01, 1.5, 35.59], [2.0, 4.45, 35.59], [2.01, 0.02, 33.68], [2.01, 2.97, 33.6], [4.08, 4.42, 33.63], [4.08, 1.51, 33.63], [4.07, 3.01, 31.57], [4.08, -0.0, 31.74], [2.02, 1.41, 31.64], [2.01, 4.58, 31.75]], "largest_force_eV_per_A": 0.056}, "notes_on_the_results": {"warnings": ["The Fermi level has reached r²SCAN's own conduction band, whose carriers hold it back, so the barriers are less sure. The edges are read just behind the relaxed atoms.", "A negative barrier's size isn't reliable, since the edges were corrected after the charge had settled, and the k-mesh misses the band's extremum. It means that there is little or no barrier, and that the other is about the gap."]}, "run_times": ["structure search with the learned potential PET-MAD and D3 (48 atoms): 114 s on 16 vCPUs (AMD EPYC).", "r²SCAN+rVV10 potentials and edges of a bulk crystal in our DFT code (4 atoms): 6 s on 16 vCPUs (AMD EPYC).", "HSE06 band edges of a bulk crystal in our DFT code (4 atoms): 7 s on 16 vCPUs (AMD EPYC).", "r²SCAN+rVV10 relaxation of a slab in our DFT code, 5 runs (24 to 48 atoms): 19 to 785 s each on 16 vCPUs (AMD EPYC, Intel Xeon).", "r²SCAN+rVV10 single point of a slab in our DFT code, 5 runs (24 to 48 atoms): 30 to 254 s each on 16 vCPUs (AMD EPYC)."]}